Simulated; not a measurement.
{"formula": "BeAl2B28", "space_group": "P1", "property": "band gap", "method": {"name": "HSE06, without phonons or spin–orbit coupling, but for the values that name the coupling", "program": "dft", "known_error": "In our tests on 150 semiconductors to which it gave 1 to 4 eV, HSE06 missed the measured gap by 0.3 eV on average, and was up to about 1 eV too narrow in ionic ones."}, "notes": ["Whether the gap is direct is left open, since the calculated cell is nearly 2 copies of a smaller one, whose bands it folds together."], "caution": "The crystal's structure or ground state is in some doubt; see the notes after the results.", "values": {"band_gap_eV": 1.31, "gap_type": null, "least_direct_gap_eV": null, "band_gap_with_spin_orbit_eV": 1.31}, "structure": {"cell": {"a": 7.164, "b": 7.195, "c": 10.921, "alpha": 102.68, "beta": 101.09, "gamma": 111.28}, "sites": [["Be", "1a", 0.0071, 0.0079, 0.0005], ["Be", "1a", 0.4639, 0.9127, 0.4503], ["Al", "1a", 0.0488, 0.5697, 0.5211], ["Al", "1a", 0.6633, 0.6495, 0.9851], ["Al", "1a", 0.7123, 0.4343, 0.723], ["Al", "1a", 0.7302, -0.0328, 0.2352], ["B", "1a", 0.0772, 0.7986, 0.8895], ["B", "1a", 0.0733, 0.2901, 0.3885], ["B", "1a", 0.0862, 0.5579, 0.807], ["B", "1a", 0.0861, 0.2943, 0.559], ["B", "1a", 0.0907, 0.7995, 0.0579], ["B", "1a", 0.0862, 0.0515, 0.308], ["B", "1a", 0.1083, 0.4104, 0.9253], ["B", "1a", 0.109, 0.5637, 0.0831], ["B", "1a", 0.1085, 0.9096, 0.4276], ["B", "1a", 0.1113, 0.0641, 0.585], ["B", "1a", 0.3123, 0.8042, 0.8611], ["B", "1a", 0.3126, 0.4544, 0.519], ["B", "1a", 0.315, 0.961, 0.0208], ["B", "1a", 0.3122, 0.3005, 0.3596], ["B", "1a", 0.329, 0.5636, 0.8847], ["B", "1a", 0.3359, 0.8105, 0.1379], ["B", "1a", 0.3371, 0.3134, 0.6373], ["B", "1a", 0.3347, 0.0698, 0.3852], ["B", "1a", 0.3463, 0.57, 0.0547], ["B", "1a", 0.3505, 0.0763, 0.5555], ["B", "1a", 0.4637, 0.8124, 0.0136], ["B", "1a", 0.4734, 0.3161, 0.5128], ["B", "1a", 0.4827, 0.2207, 0.1129], ["B", "1a", 0.4804, 0.8811, 0.7697], ["B", "1a", 0.4796, 0.4793, 0.7956], ["B", "1a", 0.4784, 0.3774, 0.2678], ["B", "1a", 0.4834, 0.7243, 0.6147], ["B", "1a", 0.4826, 0.9793, 0.2968], ["B", "1a", 0.514, 0.4851, 0.1384], ["B", "1a", 0.5208, 0.9916, 0.6409], ["B", "1a", 0.6208, 0.2184, 0.2667], ["B", "1a", 0.6247, 0.7207, 0.766], ["B", "1a", 0.6765, 0.1457, 0.8065], ["B", "1a", 0.6715, 0.6407, 0.3061], ["B", "1a", 0.6761, 0.3876, 0.0581], ["B", "1a", 0.6816, 0.378, 0.8969], ["B", "1a", 0.6833, 0.8785, 0.3968], ["B", "1a", 0.6865, 0.896, 0.5613], ["B", "1a", 0.743, 0.9856, 0.0466], ["B", "1a", 0.7413, 0.9749, 0.8832], ["B", "1a", 0.7426, 0.4887, 0.5473], ["B", "1a", 0.7448, 0.2233, 0.1374], ["B", "1a", 0.7351, 0.4695, 0.3833], ["B", "1a", 0.749, 0.7257, 0.6383], ["B", "1a", 0.7981, 0.6436, 0.1804], ["B", "1a", 0.8028, 0.1522, 0.6782], ["B", "1a", 0.9065, 0.8835, 0.8044], ["B", "1a", 0.9037, 0.3759, 0.3034], ["B", "1a", 0.9407, 0.3899, 0.6459], ["B", "1a", 0.939, 0.8869, 0.1451], ["B", "1a", 0.9394, 0.1507, 0.8325], ["B", "1a", 0.9354, 0.6414, 0.3308], ["B", "1a", 0.9431, 0.9914, 0.6765], ["B", "1a", 0.9402, 0.4843, 0.1735], ["B", "1a", 0.954, 0.5566, 0.9298], ["B", "1a", 0.9509, 0.0525, 0.433]], "relaxed_in": "r²SCAN", "starting_structure": "a guess, made by putting other elements into another crystal's structure, and relaxing or resizing it with learned potentials"}, "ground_state": {"method": "r²SCAN", "program": "dft", "energy_above_hull_meV_per_atom": 0, "band_gap_eV": 0.85, "magnetic_order": "none"}, "notes_on_the_results": {"notes": ["Spin–orbit coupling doesn't change the gap in r²SCAN on this structure, and so is taken not to change HSE06's.", "The remaining notes are on the crystal's structure and ground state.", "The crystal's relaxation moved far from the starting structure."]}, "run_times": {"this_property": ["HSE06 single point with band energies (62 atoms, 36 k-points, bands at 9 k-points): 2.0 min on 32 vCPUs (Intel Xeon).", "r²SCAN+SOC single point with band energies (62 atoms, 48 k-points, with a search for the band edges over many further k-points): 4.4 min on 16 vCPUs (Intel Xeon).", "Together these used 2.3 vCPU-hours.", "Of these, the runs added for a study of the band edges with spin–orbit coupling (methods run: r²SCAN+SOC) used 70 vCPU-minutes.", "A calculation may also rest on runs that weren't added for it."]}}